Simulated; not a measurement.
{"step": "WO2I2* → WO2I* + I*", "face": "tetragonal WSi₂(112)", "method": "r²SCAN+rVV10 single points in two plane-wave PAW programs, our DFT code and VASP 6.6.1 (at 600 eV, mostly on its GW or hard potentials, with real-space projectors and from a rough start in RPBE), on a saddle and the minima on its two sides, as rev-vdW-DF2 made them from a learned potential's path. They share the slab of 84 atoms, the k-mesh and the smearing. Both values are without spin, so that they can be compared. rev-vdW-DF2 found no moment at the saddle, though r²SCAN may have a lower, magnetic state. The minima needn't be the lowest states of the reactants and products, and a star marks what is adsorbed. This tests the programs, and says nothing of the functional's own error.", "bonded": {"before": "W to 5 Si and 2 W; I to 1 Si (×2); O to 1 Si and 1 W (×2)", "top": "W to 5 Si and 2 W; I to 1 Si (×2); O to 1 Si and 1 W; O to 1 Si", "after": "W to 5 Si and 2 W; I to 1 Si; O to 1 Si and 1 W; O to 1 Si"}, "top_above_the_minimum_before_it_eV": {"our DFT code": 0.039, "VASP": 0.041, "difference": "0.002 eV, of values near zero"}, "top_above_the_minimum_after_it_eV": {"our DFT code": 0.643, "VASP": 0.662, "difference": "0.019 eV, 2.9% of their mean size"}, "run_times": ["r²SCAN+rVV10 single point on a slab in our DFT code, with a search for lower electronic states, 3 runs (89 atoms): 100 to 157 s each on 16 vCPUs (AMD EPYC)."]}